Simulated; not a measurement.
{"material": "Fm-3m NiSi₂(110) on Fd-3m Ca₂Nb₂O₇(110)", "family": "metals on semiconductors and insulators", "design": {"substrate": "Ca2Nb2O7", "film": "NiSi2", "fit": 1}, "method": "One abrupt interface between two stoichiometric slabs in vacuum, at 0 K, with the film strained to the substrate. Indices are on the axes of each space group's standard setting. Each crystal was relaxed beforehand in r²SCAN+rVV10 in VASP. The learned potential PET-MAD ranked its faces and endings, and with D3 chose the arrangement, and but for magnetic metals and some other magnets set the film's thinning and inner displacements and each slab's far face, which DFT holds as they are. r²SCAN+rVV10 in our DFT code (PAW, 480 eV, dipole correction) relaxed up to 6 Å on each side of the interface, and the same atoms of each slab alone, for up to three pairs of endings. The values are those of the pair with the highest work of separation less the cost of its two cuts, which is the potential's less what the bare slabs gain in DFT. Band edges are those of the unstrained bulk crystals in HSE06, plus any spin–orbit shift from r²SCAN in VASP, lined up by the atoms' potentials in each slab's middle, and followed to the interface along any field there.", "check_against_measurements": {"summary": "The barriers were compared with published measurements on 249 pairs, whatever face was measured and with a pair's two barriers related by its measured gap, and were 0.45 eV off for electrons and 0.53 for holes (root mean square), with the largest misses on wide gaps. Their differences between two substrates under one metal beat predicting none, though for electrons only narrowly without the gaps of over 5 eV, but those between two metals on one substrate didn't: they were 0.44 eV off against 0.38, though 70% of those measured at 0.2 eV or more had the right sign. The works were compared with those of 62 pairs, mostly from liquid drops on ceramics or glass and then raised by 28% (the median by which the solid metals' calculated surface energies exceed their liquids' measured surface tensions), and were 0.76 J/m² too high on average, most of all on nitrides, SiC and diamond, and their differences were worse than predicting none (1.04 against 0.54 J/m²). The dipole is unchecked. Where two metals' barriers were calculated to differ by 0.65 eV or more, the measured difference was typically a third of that, so a ranking of metals is the calculation's, and may not hold in real contacts. The 25 electron barriers that were calculated at 0.6 eV or less, with 1.5 eV or more for holes, were 0.5 eV too low on average. About a fifth of the library was added after this comparison: most of its magnets, ordered alloys and semimetals, every crystal of over 24 atoms, and those with Pr, Nd or a noble gas. Eleven electron barriers with those metals, seven of them Cr's, were then 0.77 eV off, or 0.43 without Cr on BN, which was 2.2 eV too low. Three more were stopped unfinished.", "properties": {"electron barrier": {"bar": "missed, with an error in a change of substrate of 0.63 eV, against a bar of 0.40 and 1.31 for predicting no change", "least_change_taken_as_resolved": "0.65 eV"}, "hole barrier": {"bar": "missed, with an error in a change of substrate of 0.80 eV, against a bar of 0.40 and 1.71 for predicting no change", "least_change_taken_as_resolved": "0.8 eV"}}, "failed": {"a barrier's change between two metals on one substrate": "an error of 0.44 eV, against a bar of 0.40 and 0.38 for predicting no change", "work of separation": "an error in a change of 1.04 J/m², against a bar of 0.45 and 0.54 for predicting no change"}}, "known_limit": "Against measurements of liquid metals on crystals with a gap, this method's works of separation did worse than predicting no change. They are those of ideal, clean faces, and can be many times the measured ones, above all on diamond, SiC and nitrides. Our DFT code often warns that a k-mesh, which is shifted off Γ, lacks the crystal's symmetry. For 107 bulk crystals with that warning, the HSE06 gaps were within 0.1 eV of VASP's. Its effect on the slabs is untested.", "warnings": ["Nothing tests how far the two crystals would react in time, or whether this interface could be grown. Other faces, endings or oxygen contents can give very different values."], "caution": "Some of these results are doubtful; see the notes after them.", "substrate": {"formula": "Ca2Nb2O7", "space_group": "Fd-3m", "lattice_lengths_A": [10.415, 10.415, 10.415], "face": "(110)", "cells_in_the_ending": 1, "outer_planes_before_relaxing": "O₂, CaNb at 0.4 Å, O₂ at 0.8 Å, Ca₂Nb₂O₆ at 2.3 Å (the cut goes through a plane of O₄, and leaves it partly filled, with O₂)", "on_the_relaxed_bare_face": "each element's outermost atom lies at a depth of 0.0 Å for O, 0.5 Å for Nb and 0.5 Å for Ca", "hse06_gap_eV": 2.93, "r2scan_rvv10_gap_without_spin_orbit_coupling_eV": 2.0, "spin_orbit_coupling_included": true, "bare_ionisation_energy_eV": 6.06, "bare_electron_affinity_eV": 3.14}, "film": {"formula": "NiSi2", "space_group": "Fm-3m", "lattice_lengths_A": [5.375, 5.375, 5.375], "face": "(110)", "cells_in_the_ending": 1, "outer_planes_before_relaxing": "NiSi₂, NiSi₂ at 1.9 Å", "on_the_relaxed_bare_face": "each element's outermost atom lies at a depth of 0.0 Å for Si and 0.1 Å for Ni", "note": "The lattice lengths are the unstrained crystal's, and the bare levels the strained film's.", "bare_work_function_eV": 4.59}, "fit": "4 cells of NiSi₂(110) on 1 of Ca₂Nb₂O₇(110), with [1-10] along [1-10], in 76.7 Å² and 194 atoms; the film is strained by −3.1% and −3.1% in the plane and +2.9% along its normal", "values": {"electron_barrier_eV": 0.74, "hole_barrier_eV": 2.18, "work_of_separation_J_per_m2": 0.79, "shortest_distance_across_A": 1.7, "interface_dipole_eV": 0.71}, "standard_errors": {}, "definitions": {"electron_barrier_eV": "The substrate's conduction edge less the Fermi level.", "hole_barrier_eV": "The Fermi level less the substrate's valence edge.", "work_of_separation_J_per_m2": "The energy to part the interface into two relaxed slabs, with the film still strained.", "shortest_distance_across_A": "The shortest distance between an atom of the substrate and one of the film.", "interface_dipole_eV": "How far joining raises the film's levels against the substrate's, from where a common vacuum level puts them."}, "search": ["the learned potential PET-MAD, with D3's dispersion, relaxed 32 placings, and has a work of separation of 0.85 J/m² for this one", "Ca₂Nb₂O₇ ends, before relaxing and in one cell of its face, in O₂, CaNb at 0.4 Å, O₂ at 0.8 Å, Ca₂Nb₂O₆ at 2.3 Å (the cut goes through a plane of O₄, and leaves it partly filled, with O₂)", "NiSi₂ ends, before relaxing and in one cell of its face, in NiSi₂, NiSi₂ at 1.9 Å"], "other_endings": [], "bonding": "shortest distance across 1.70 Å (Si–O, the film's atom first); contacts within 1.17 times their covalent radii and 0.7 Å of both atoms' shortest: Si–O 2.6 per nm² at 1.70 Å, Ni–Nb 1.3 per nm² at 2.48 Å, Ni–Ca 1.3 per nm² at 2.92 Å", "structure": {"cell_A": [[7.365, 0.0, 0.0], [0.0, 10.415, 0.0], [0.0, 0.0, 48.0]], "symbols": "O O Ca Nb O O Ca Ca Nb Nb O O O O O O O O O O Ca Ca Nb Nb O O O O Ca Ca Nb Nb O O O O O O O O O O Ca Ca Nb Nb O O O O Ca Ca Nb Nb O O O O O O O O O O Ca Ca Nb Nb O O O O Ca Ca Nb Nb O O O O O O O O O O Ca Ca Nb Nb O O O O Ca Ca Nb Nb O O O O O O O O Ca Nb O O Ni Si Si Ni Si Si Ni Si Si Ni Si Si Ni Si Si Ni Si Si Ni Si Si Ni Si Si Ni Si Si Ni Si Si Ni Si Si Ni Si Si Ni Si Si Ni Si Si Ni Si Si Ni Si Si Ni Si Si Ni Si Si Ni Si Si Ni Si Si Ni Si Si Ni Si Si Ni Si Si Ni Si Si Ni Si Si Ni Si Si Ni Si Si Ni Si Si", "substrate_atoms": 110, "positions_from_the_learned_potential_A": [[5.86, 2.87, 7.44], [1.49, 2.87, 7.44], [3.67, 4.01, 7.99], [7.36, 3.79, 7.94], [1.39, 5.42, 8.2], [5.99, 5.42, 8.2], [1.87, 1.32, 9.64], [5.48, 1.32, 9.65], [1.74, 6.42, 9.76], [5.61, 6.42, 9.76], [3.68, 2.78, 9.71], [7.36, 0.31, 9.91], [0.0, 7.29, 9.67], [3.68, 6.15, 9.39], [0.0, 3.28, 9.75], [3.68, 10.12, 9.7], [1.47, 5.23, 11.15], [2.25, 7.93, 10.92], [5.12, 7.93, 10.92], [5.89, 5.23, 11.15], [0.0, 9.17, 11.45], [3.68, 3.81, 11.68], [7.36, 3.81, 11.64], [3.68, 9.24, 11.3], [5.9, 2.68, 11.95], [5.1, 0.07, 11.98], [2.26, 0.07, 11.97], [1.46, 2.67, 11.95], [5.52, 6.51, 13.38], [1.84, 6.51, 13.38], [5.52, 1.3, 13.38], [1.84, 1.3, 13.38], [0.0, 7.81, 13.38], [3.68, 5.21, 13.38], [3.68, 2.01, 13.38], [0.0, 0.6, 13.38], [3.68, 8.41, 13.38], [0.0, 4.61, 13.38], [5.1, 0.0, 14.8], [5.94, 2.6, 14.8], [1.42, 2.6, 14.8], [2.26, 0.0, 14.8], [3.68, 3.91, 15.22], [0.0, 9.11, 15.22], [3.68, 9.11, 15.22], [0.0, 3.91, 15.22], [2.26, 7.81, 15.64], [1.42, 5.21, 15.64], [5.94, 5.21, 15.64], [5.1, 7.81, 15.64], [1.84, 1.3, 17.06], [5.52, 1.3, 17.06], [1.84, 6.51, 17.06], [5.52, 6.51, 17.06], [3.68, 2.6, 17.06], [0.0, 0.0, 17.06], [0.0, 7.22, 17.06], [3.68, 5.8, 17.06], [0.0, 3.2, 17.06], [3.68, 9.82, 17.06], [1.42, 5.21, 18.48], [2.26, 7.81, 18.48], [5.1, 7.81, 18.48], [5.94, 5.21, 18.48], [0.0, 9.11, 18.9], [3.68, 3.91, 18.9], [0.0, 3.91, 18.9], [3.68, 9.11, 18.9], [5.94, 2.6, 19.32], [5.1, 0.0, 19.32], [2.26, 0.0, 19.32], [1.42, 2.6, 19.32], [5.48, 6.63, 20.63], [1.87, 6.62, 20.63], [5.59, 1.24, 20.68], [1.93, 1.28, 20.67], [7.36, 7.86, 20.79], [3.68, 5.28, 20.69], [3.7, 2.06, 20.72], [0.02, 0.64, 20.73], [3.68, 8.48, 20.75], [0.0, 4.63, 20.79], [5.12, 0.05, 22.14], [5.92, 2.63, 22.17], [1.44, 2.64, 22.16], [2.24, 0.05, 22.15], [3.7, 3.81, 22.35], [0.01, 9.22, 22.67], [3.68, 9.34, 22.81], [0.0, 3.76, 22.53], [2.25, 7.94, 23.19], [1.53, 5.24, 22.96], [5.83, 5.24, 22.96], [5.11, 7.94, 23.19], [1.85, 1.39, 24.45], [5.51, 1.39, 24.45], [1.78, 6.46, 24.28], [5.59, 6.46, 24.27], [3.68, 2.83, 24.3], [7.36, 0.31, 24.21], [7.36, 7.24, 24.51], [3.68, 6.24, 24.81], [0.0, 3.36, 24.46], [3.68, 10.16, 24.41], [1.4, 5.32, 25.87], [5.97, 5.32, 25.87], [3.68, 4.1, 26.0], [0.0, 4.06, 26.3], [5.75, 2.66, 26.52], [1.62, 2.67, 26.52], [0.0, 3.88, 40.46], [1.85, 2.48, 40.56], [1.85, 0.07, 40.56], [1.84, 1.27, 38.47], [0.0, 10.36, 38.62], [0.0, 2.6, 38.62], [0.0, 3.88, 36.62], [1.84, 2.56, 36.62], [1.84, 10.4, 36.63], [1.84, 1.27, 34.7], [0.0, 10.35, 34.7], [0.0, 2.61, 34.7], [0.0, 3.88, 32.8], [1.84, 2.55, 32.74], [1.84, 10.39, 32.8], [1.84, 1.22, 30.98], [0.0, 10.36, 30.76], [0.0, 2.58, 30.76], [0.0, 3.88, 28.91], [1.83, 2.53, 28.18], [1.84, 0.17, 28.85], [0.0, 9.09, 40.46], [1.85, 7.69, 40.56], [1.85, 5.28, 40.56], [1.84, 6.48, 38.47], [0.0, 5.15, 38.62], [0.0, 7.81, 38.62], [0.0, 9.08, 36.62], [1.84, 7.76, 36.62], [1.84, 5.2, 36.63], [1.84, 6.48, 34.7], [0.0, 5.14, 34.7], [0.0, 7.82, 34.7], [0.0, 9.07, 32.77], [1.84, 7.76, 32.78], [1.84, 5.19, 32.77], [1.85, 6.48, 30.93], [0.0, 5.11, 30.79], [0.0, 7.81, 30.76], [0.0, 9.09, 28.91], [1.85, 7.69, 28.83], [1.86, 5.25, 28.88], [3.69, 3.88, 40.46], [5.53, 2.48, 40.56], [5.53, 0.07, 40.56], [5.52, 1.27, 38.47], [3.68, 10.36, 38.62], [3.68, 2.6, 38.62], [3.68, 3.88, 36.62], [5.52, 2.56, 36.62], [5.52, 10.4, 36.63], [5.52, 1.27, 34.7], [3.68, 10.35, 34.7], [3.68, 2.61, 34.7], [3.68, 3.88, 32.8], [5.53, 2.56, 32.74], [5.53, 10.39, 32.8], [5.53, 1.22, 30.98], [3.69, 10.37, 30.77], [3.69, 2.57, 30.79], [3.68, 3.82, 28.93], [5.54, 2.53, 28.18], [5.53, 0.17, 28.85], [3.69, 9.09, 40.46], [5.53, 7.69, 40.56], [5.53, 5.28, 40.56], [5.52, 6.48, 38.47], [3.68, 5.15, 38.62], [3.68, 7.81, 38.62], [3.68, 9.08, 36.62], [5.52, 7.76, 36.62], [5.52, 5.2, 36.63], [5.52, 6.48, 34.7], [3.68, 5.14, 34.7], [3.68, 7.82, 34.7], [3.68, 9.07, 32.78], [5.52, 7.76, 32.78], [5.53, 5.19, 32.77], [5.52, 6.48, 30.93], [3.69, 5.1, 30.78], [3.68, 7.81, 30.77], [3.69, 9.1, 28.94], [5.52, 7.69, 28.83], [5.51, 5.24, 28.88]], "relaxed_positions_A": [[5.86, 2.87, 7.44], [1.49, 2.87, 7.44], [3.67, 4.01, 7.99], [7.36, 3.79, 7.94], [1.39, 5.42, 8.2], [5.99, 5.42, 8.2], [1.87, 1.32, 9.64], [5.48, 1.32, 9.65], [1.74, 6.42, 9.76], [5.61, 6.42, 9.76], [3.68, 2.78, 9.71], [7.36, 0.31, 9.91], [0.0, 7.29, 9.67], [3.68, 6.15, 9.39], [0.0, 3.28, 9.75], [3.68, 10.12, 9.7], [1.47, 5.23, 11.15], [2.25, 7.93, 10.92], [5.12, 7.93, 10.92], [5.89, 5.23, 11.15], [0.0, 9.17, 11.45], [3.68, 3.81, 11.68], [7.36, 3.81, 11.64], [3.68, 9.24, 11.3], [5.9, 2.68, 11.95], [5.1, 0.07, 11.98], [2.26, 0.07, 11.97], [1.46, 2.67, 11.95], [5.52, 6.51, 13.38], [1.84, 6.51, 13.38], [5.52, 1.3, 13.38], [1.84, 1.3, 13.38], [0.0, 7.81, 13.38], [3.68, 5.21, 13.38], [3.68, 2.01, 13.38], [0.0, 0.6, 13.38], [3.68, 8.41, 13.38], [0.0, 4.61, 13.38], [5.1, 0.0, 14.8], [5.94, 2.6, 14.8], [1.42, 2.6, 14.8], [2.26, 0.0, 14.8], [3.68, 3.91, 15.22], [0.0, 9.11, 15.22], [3.68, 9.11, 15.22], [0.0, 3.91, 15.22], [2.26, 7.81, 15.64], [1.42, 5.21, 15.64], [5.94, 5.21, 15.64], [5.1, 7.81, 15.64], [1.84, 1.3, 17.06], [5.52, 1.3, 17.06], [1.84, 6.51, 17.06], [5.52, 6.51, 17.06], [3.68, 2.6, 17.06], [0.0, 0.0, 17.06], [0.0, 7.22, 17.06], [3.68, 5.8, 17.06], [0.0, 3.2, 17.06], [3.68, 9.82, 17.06], [1.42, 5.21, 18.48], [2.26, 7.81, 18.48], [5.1, 7.81, 18.48], [5.94, 5.21, 18.48], [0.0, 9.11, 18.9], [3.68, 3.91, 18.9], [0.0, 3.91, 18.9], [3.68, 9.11, 18.9], [5.94, 2.6, 19.32], [5.1, 0.0, 19.32], [2.26, 0.0, 19.32], [1.42, 2.6, 19.32], [5.49, 6.63, 20.67], [1.88, 6.63, 20.67], [5.45, 1.27, 20.7], [1.79, 1.24, 20.7], [7.36, 7.86, 20.77], [3.68, 5.28, 20.68], [3.67, 2.05, 20.71], [-0.01, 0.62, 20.72], [3.68, 8.48, 20.73], [-0.0, 4.62, 20.76], [5.11, 0.05, 22.15], [5.92, 2.64, 22.15], [1.45, 2.64, 22.15], [2.26, 0.06, 22.14], [3.67, 3.82, 22.34], [-0.01, 9.2, 22.67], [3.68, 9.29, 22.85], [-0.0, 3.76, 22.56], [2.25, 7.94, 23.15], [1.52, 5.25, 22.94], [5.84, 5.25, 22.94], [5.12, 7.94, 23.15], [1.85, 1.4, 24.43], [5.52, 1.4, 24.43], [1.77, 6.46, 24.29], [5.6, 6.45, 24.29], [3.68, 2.82, 24.28], [7.37, 0.31, 24.19], [7.36, 7.26, 24.47], [3.68, 6.24, 24.76], [0.0, 3.34, 24.42], [3.68, 10.13, 24.44], [1.38, 5.32, 25.82], [5.98, 5.32, 25.82], [3.68, 4.11, 25.98], [0.0, 4.01, 26.37], [5.75, 2.7, 26.49], [1.62, 2.7, 26.49], [0.0, 3.89, 40.46], [1.85, 2.49, 40.57], [1.85, 0.08, 40.57], [1.84, 1.29, 38.47], [0.0, 10.37, 38.62], [0.0, 2.61, 38.63], [0.0, 3.89, 36.63], [1.84, 2.57, 36.63], [1.84, 10.41, 36.63], [1.84, 1.28, 34.71], [0.0, 10.36, 34.71], [0.0, 2.62, 34.71], [0.0, 3.9, 32.8], [1.84, 2.56, 32.74], [1.84, 10.4, 32.79], [1.84, 1.24, 30.96], [0.0, 10.37, 30.72], [0.0, 2.61, 30.75], [0.0, 3.88, 28.85], [1.84, 2.56, 28.16], [1.83, 0.19, 28.85], [0.0, 9.1, 40.46], [1.85, 7.7, 40.57], [1.85, 5.29, 40.57], [1.84, 6.49, 38.47], [0.0, 5.17, 38.62], [0.0, 7.82, 38.63], [0.0, 9.09, 36.63], [1.84, 7.77, 36.63], [1.84, 5.21, 36.63], [1.84, 6.49, 34.71], [0.0, 5.15, 34.71], [0.0, 7.83, 34.71], [0.0, 9.07, 32.76], [1.84, 7.76, 32.75], [1.85, 5.21, 32.76], [1.85, 6.47, 30.88], [0.0, 5.1, 30.76], [0.0, 7.82, 30.72], [0.0, 9.09, 28.87], [1.85, 7.67, 28.81], [1.88, 5.24, 28.85], [3.69, 3.89, 40.46], [5.53, 2.49, 40.57], [5.53, 0.08, 40.57], [5.53, 1.29, 38.47], [3.69, 10.37, 38.62], [3.69, 2.61, 38.63], [3.68, 3.89, 36.63], [5.53, 2.57, 36.63], [5.53, 10.41, 36.63], [5.53, 1.28, 34.71], [3.68, 10.36, 34.71], [3.69, 2.62, 34.71], [3.68, 3.89, 32.8], [5.53, 2.56, 32.74], [5.53, 10.4, 32.79], [5.53, 1.24, 30.96], [3.68, 10.39, 30.7], [3.68, 2.59, 30.77], [3.68, 3.82, 28.89], [5.52, 2.56, 28.17], [5.54, 0.19, 28.85], [3.69, 9.1, 40.46], [5.53, 7.7, 40.57], [5.53, 5.29, 40.57], [5.53, 6.49, 38.47], [3.69, 5.17, 38.62], [3.69, 7.82, 38.63], [3.68, 9.09, 36.63], [5.53, 7.77, 36.63], [5.53, 5.21, 36.63], [5.53, 6.49, 34.71], [3.68, 5.15, 34.71], [3.69, 7.83, 34.71], [3.68, 9.07, 32.75], [5.52, 7.76, 32.75], [5.52, 5.21, 32.76], [5.52, 6.47, 30.88], [3.68, 5.09, 30.76], [3.68, 7.83, 30.71], [3.68, 9.12, 28.85], [5.52, 7.67, 28.81], [5.49, 5.24, 28.84]], "largest_force_eV_per_A": 0.058}, "notes_on_the_results": {"warnings": ["Ca₂Nb₂O₇'s bare levels, and so the dipole, are those of its partly filled plane, and may be far from a real surface's. So may the line-up, where the crystals hardly bond."]}, "run_times": ["structure search with the learned potential PET-MAD and D3 (194 atoms): 556 s on 16 vCPUs (AMD EPYC).", "r²SCAN+rVV10 potentials and edges of a bulk crystal in our DFT code (22 atoms): 12 s on 16 vCPUs (AMD EPYC).", "HSE06 band edges of a bulk crystal in our DFT code (22 atoms): 11 s on 60 vCPUs (AMD EPYC).", "r²SCAN+rVV10 relaxation of a slab in our DFT code, 3 runs (84 to 194 atoms): 81 to 662 s each on 16 vCPUs (AMD EPYC).", "r²SCAN+rVV10 single point of a slab in our DFT code, 3 runs (84 to 194 atoms): 64 to 527 s each on 16 vCPUs (AMD EPYC)."]}